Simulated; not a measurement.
{"title": "C dissolved in Ni₃Si, between its sites and at its vacancies", "series": ["C in silicides, at vacancies", "C in silicides, between the sites", "Light impurities in Ni₃Si, at Ni vacancies", "Light impurities in Ni₃Si, at Si vacancies", "Light impurities in Ni₃Si, between the sites"], "method": "Plane-wave PAW DFT in VASP 6.6.1, in a neutral periodic cell of the ideal crystal, of fixed size, with no spin–orbit coupling. The supercells have no spin, though PBEsol tested the guest's main structures for a moment. The learned potentials PET-MAD-S 1.6 and PET-OMat-S 1.0 proposed structures and shaped the optimiser's steps, and give none of the values. r²SCAN relaxed them with quicker settings: a coarse 2×2×2 k-mesh, a smearing of 0.2 eV, a cutoff of 400 eV, and softer PAW datasets, some with fewer semicore shells. Those also gave the guest's force constants, by central differences with the host held still. Its final energies are single points at 500 eV, with the recommended or harder datasets, on a 6×6×6 mesh in the coarse mesh's density (Harris's energy), extrapolated from a smearing of 0.1 eV to none. For those each structure was given any symmetry that it had within 0.1 Å, and stretched to those datasets' lattice, which was relaxed at 800 eV. r²SCAN+rVV10, PBEsol and RPBE gave single points at those structures on the coarse mesh, stretched to each one's own lattice (for r²SCAN+rVV10 only to first order, by the pressure), and take r²SCAN's correction for the mesh and its force constants. Each relaxed its own gases and elements.", "search": "Each potential relaxed the guest from starts all over the crystal and within 2.8 Å of each vacancy, and shook the lowest forms. Forms with a neighbour of another element in the vacancy, and the guest at that neighbour's site, were also sought. r²SCAN screened the unlike low ones by single points, and relaxed the likeliest. A lower form can be missed, and the guest meets no other defect or guest. Twenty random cases were searched again, harder and from another seed but with the same potentials. They gave no lower interstitial, and one trap that was 0.04 eV lower. ", "definitions": "A solution energy is that of putting one guest atom in the crystal, in the lowest form found, and is positive where that costs energy. It's static unless it has the zero-point energies, of the guest and the gas alone. At a vacancy the guest may take the empty site or lie beside it, and the removed atom joins its own pure element (face-centred cubic Ni; diamond-cubic Si), so those energies are lower in a crystal that is poor in that element, and the sites are not for one equilibrium. A binding energy is that gained when an interstitial guest meets a vacancy that is already there. A solubility is the guests per host atom in equilibrium with 1 bar of each named gas, for an ideal gas and guests that don't meet. Above about −2 it only says how far the guest's activity must fall for the solution to be dilute, and any compound that the guest forms with the host would cap it. Values at a temperature count the guest's own harmonic vibrations and its equivalent places, but not the host's vibrations, expansion, melting or changes of phase, which can be worth a decade or two. A relaxation volume is the defect's swelling of the crystal at a fixed shape: the rise in the cell's pressure times its volume, over the bulk modulus for an even scaling of the perfect crystal. A free crystal's can differ much where the crystal is anisotropic or its atoms shift under pressure, and a small one even in sign. The strain energy is roughly what the even swelling would release, and hasn't been taken off.", "known_errors": "We found no sound measurement for this sort of guest and host, so these values are unchecked. In tests, a still finer mesh moved solution and binding energies by up to 0.07 eV (6%) in eight cases, harder datasets at 600 eV by up to 0.04 eV (1%) in six, and a self-consistent density moved five solution energies by up to 0.03 eV (1%). Seventeen metals' vacancies were within 3% of a second program's. The fine mesh's own correction can be 0.6 eV (20 to 60%), so the other methods, which borrow it, aren't wholly independent. The cell's size wasn't tested. Relaxation volumes come from the coarse mesh, and were up to 12% off for five interstitials, and probably about 20% for copper's vacancy, though one doubtful test gave 50%.", "host": {"name": "Ni₃Si", "structure": "Cu₃Au type", "space_group": "Pm-3m (221)", "r²SCAN lattice constants, Å": [3.466, 3.466, 3.466], "r²SCAN bulk modulus, under a uniform stretch with no relaxation, GPa": 239, "supercell": "108 sites, about 10 Å or more from their images", "formation energy, eV per atom": {"r²SCAN": -0.44, "r²SCAN+rVV10": -0.46, "PBEsol": -0.53, "RPBE": -0.43}, "r²SCAN mean Bader charges, e": {"Ni": -0.16, "Si": 0.47}}, "forms": {"as an interstitial": {"solution energy, eV": {"from diamond": {"static": {"r²SCAN": 1.54, "r²SCAN+rVV10": 1.59, "PBEsol": 1.38, "RPBE": 1.37}}, "from CH₄, leaving H₂": {"static": {"r²SCAN": 2.89, "r²SCAN+rVV10": 2.81, "PBEsol": 2.67, "RPBE": 2.82}, "with zero-point energies": {"r²SCAN": 2.36, "r²SCAN+rVV10": 2.28, "PBEsol": 2.16, "RPBE": 2.31}}}, "agreement": "r²SCAN, r²SCAN+rVV10, PBEsol and RPBE put the static solution energy from diamond from 1.37 to 1.59 eV, a spread of 14% of r²SCAN's value.", "log₁₀ of the solubility in this form": {"under CH₄ and H₂": {"100 °C": {"r²SCAN": -29.6, "r²SCAN+rVV10": -28.5, "PBEsol": -26.8, "RPBE": -28.8}, "400 °C": {"r²SCAN": -14.5, "r²SCAN+rVV10": -13.8, "PBEsol": -12.9, "RPBE": -14.1}, "800 °C": {"r²SCAN": -7.2, "r²SCAN+rVV10": -6.8, "PBEsol": -6.3, "RPBE": -7.0}}}, "r²SCAN's lowest form": {"form": "The guest lies 1.73 Å from the nearest site, which is one of Ni.", "guest's nearest atoms' distances, Å": {"Ni": [1.8, 1.8, 1.8, 1.8, 1.8, 1.8]}, "guest's Bader charge, e": -0.77, "guest's Bader volume, Å³": 6.4, "quanta of the guest's vibrations, meV": [95, 95, 95], "relaxation volume, Å³": 9.8, "strain energy of the fixed cell, eV": 0.06, "atoms around the guest (x y z from it, Å)": "Ni 0.00 0.00 -1.80; Ni 0.00 -1.80 0.00; Ni -1.80 0.00 0.00; Ni 1.80 0.00 0.00; Ni 0.00 1.80 0.00; Ni 0.00 0.00 1.80; Si -1.80 -1.80 -1.80; Si 1.80 -1.80 -1.80; Si -1.80 1.80 -1.80; Si 1.80 1.80 -1.80; Si -1.80 -1.80 1.80; Si 1.80 -1.80 1.80; Si -1.80 1.80 1.80; Si 1.80 1.80 1.80"}}, "at the Ni vacancy": {"lone vacancy's formation energy, eV": {"r²SCAN+rVV10": 1.67, "PBEsol": 1.72, "RPBE": 1.45}, "solution energy, with the making of the vacancy, eV": {"from diamond": {"static": {"r²SCAN": 2.6, "r²SCAN+rVV10": 2.7, "PBEsol": 2.62, "RPBE": 2.4}}, "from CH₄, leaving H₂": {"static": {"r²SCAN": 3.94, "r²SCAN+rVV10": 3.92, "PBEsol": 3.91, "RPBE": 3.85}, "with zero-point energies": {"r²SCAN": 3.41, "r²SCAN+rVV10": 3.39, "PBEsol": 3.39, "RPBE": 3.33}}}, "binding energy, eV": {"static": {"r²SCAN": 0.53, "r²SCAN+rVV10": 0.55, "PBEsol": 0.47, "RPBE": 0.42}, "with zero-point energies": {"r²SCAN": 0.54, "r²SCAN+rVV10": 0.56, "PBEsol": 0.49, "RPBE": 0.43}}, "log₁₀ of the vacancies per host atom that would trap half of the guests": {"100 °C": {"r²SCAN": -8.3, "r²SCAN+rVV10": -8.6, "PBEsol": -7.5, "RPBE": -6.8}, "400 °C": {"r²SCAN": -5.0, "r²SCAN+rVV10": -5.2, "PBEsol": -4.6, "RPBE": -4.2}, "800 °C": {"r²SCAN": -3.6, "r²SCAN+rVV10": -3.7, "PBEsol": -3.3, "RPBE": -3.0}}, "in r²SCAN": {"form": "The guest lies 1.56 Å from the nearest site, which is one of Ni. Site with no atom of its own within 0.7 Å: Ni (1.6 Å from the guest).", "guest's nearest atoms' distances, Å": {"Ni": [1.78, 1.78, 1.78, 1.78, 1.88]}, "guest's Bader charge, e": -0.67, "guest's Bader volume, Å³": 7.9, "quanta of the guest's vibrations, meV": [58, 101, 101], "relaxation volume, Å³": 4.5, "strain energy of the fixed cell, eV": 0.01, "atoms around the guest (x y z from it, Å)": "Ni 0.00 -1.78 0.10; Ni -1.78 0.00 0.10; Ni 1.78 0.00 0.10; Ni 0.00 1.78 0.10; Ni 0.00 0.00 1.88; Si -1.79 -1.79 -1.62; Si 1.79 -1.79 -1.62; Si -1.79 1.79 -1.62; Si 1.79 1.79 -1.62; Si -1.78 -1.78 1.95; Si 1.78 -1.78 1.95; Si -1.78 1.78 1.95; Si 1.78 1.78 1.95"}}, "at the Si vacancy": {"lone vacancy's formation energy, eV": {"r²SCAN+rVV10": 3.87, "PBEsol": 4.1, "RPBE": 3.37}, "solution energy, with the making of the vacancy, eV": {"from diamond": {"static": {"r²SCAN": 4.39, "r²SCAN+rVV10": 4.51, "PBEsol": 4.65, "RPBE": 4.12}}, "from CH₄, leaving H₂": {"static": {"r²SCAN": 5.74, "r²SCAN+rVV10": 5.73, "PBEsol": 5.95, "RPBE": 5.57}, "with zero-point energies": {"r²SCAN": 5.16, "r²SCAN+rVV10": 5.16, "PBEsol": 5.39, "RPBE": 5.02}}}, "binding energy, eV": {"static": {"r²SCAN": 0.86, "r²SCAN+rVV10": 0.95, "PBEsol": 0.82, "RPBE": 0.62}, "with zero-point energies": {"r²SCAN": 0.91, "r²SCAN+rVV10": 1.0, "PBEsol": 0.87, "RPBE": 0.67}}, "log₁₀ of the vacancies per host atom that would trap half of the guests": {"100 °C": {"r²SCAN": -13.9, "r²SCAN+rVV10": -15.0, "PBEsol": -13.3, "RPBE": -10.6}, "400 °C": {"r²SCAN": -8.5, "r²SCAN+rVV10": -9.2, "PBEsol": -8.2, "RPBE": -6.7}, "800 °C": {"r²SCAN": -6.1, "r²SCAN+rVV10": -6.5, "PBEsol": -5.9, "RPBE": -4.9}}, "in r²SCAN": {"form": "The guest lies 1.05 Å from the nearest site, which is one of Si. Site with no atom of its own within 0.7 Å: Si (1.1 Å from the guest).", "guest's nearest atoms' distances, Å": {"Ni": [1.85, 1.85, 1.85, 1.85]}, "guest's Bader charge, e": -0.66, "guest's Bader volume, Å³": 9.2, "quanta of the guest's vibrations, meV": [40, 72, 72], "relaxation volume, Å³": 0.8, "strain energy of the fixed cell, eV": 0.0, "atoms around the guest (x y z from it, Å)": "Ni 1.73 0.00 0.66; Ni -1.73 0.00 0.66; Ni 0.00 1.73 0.66; Ni 0.00 -1.73 0.66; Si 0.00 0.00 2.54; Ni 1.74 1.74 -1.08; Ni -1.74 1.74 -1.08; Ni 1.74 -1.74 -1.08; Ni -1.74 -1.74 -1.08; Ni 1.75 0.00 -2.82; Ni -1.75 0.00 -2.82; Ni 0.00 1.75 -2.82; Ni 0.00 -1.75 -2.82; Ni 1.72 1.72 2.42; Ni -1.72 1.72 2.42; Ni 1.72 -1.72 2.42; Ni -1.72 -1.72 2.42"}}}, "run_times": ["a perfect crystal, relaxed in r²SCAN in VASP, 5 runs (1 to 4 atoms): 64 to 166 s each on 32 vCPUs (AMD EPYC, Intel Xeon).", "a perfect crystal, relaxed in PBEsol in VASP, 4 runs (1 to 4 atoms): 35 to 103 s each on 32 vCPUs (AMD EPYC, Intel Xeon).", "a perfect crystal, relaxed in RPBE in VASP, 4 runs (1 to 4 atoms): 33 to 78 s each on 32 vCPUs (AMD EPYC, Intel Xeon).", "a perfect crystal, relaxed in r²SCAN+rVV10 in VASP, 4 runs (1 to 4 atoms): 68 to 178 s each on 32 vCPUs (AMD EPYC, Intel Xeon).", "a reference gas, relaxed in r²SCAN in VASP, with its vibrations, 2 runs (2 to 5 atoms): 197 to 443 s each on 16 vCPUs (AMD EPYC).", "a reference gas, relaxed in PBEsol in VASP, with its vibrations, 2 runs (2 to 5 atoms): 195 to 223 s each on 16 vCPUs (AMD EPYC).", "a reference gas, relaxed in RPBE in VASP, with its vibrations, 2 runs (2 to 5 atoms): 90 to 269 s each on 16 vCPUs (AMD EPYC, Intel Xeon).", "a reference gas, relaxed in r²SCAN+rVV10 in VASP, with its vibrations, 2 runs (2 to 5 atoms): 550 to 2,214 s each on 16 vCPUs (AMD EPYC).", "single points in r²SCAN and r²SCAN+rVV10 in VASP, with Bader charges by critic2, and r²SCAN's levels on the fine mesh, 8 runs (107 to 109 atoms): 1,414 to 4,937 s each on 32 vCPUs (AMD EPYC, Intel Xeon).", "a PBEsol single point in VASP, on the coarse mesh, 8 runs (107 to 109 atoms): 536 to 871 s each on 16 vCPUs (AMD EPYC, Intel Xeon).", "a RPBE single point in VASP, on the coarse mesh, 8 runs (107 to 109 atoms): 456 to 1,122 s each on 16 vCPUs (AMD EPYC, Intel Xeon).", "a search for forms and paths with the learned potential PET-MAD-S 1.6, which only proposes structures (109 atoms): 576 s on 8 vCPUs (Intel Xeon).", "a search for forms and paths with the learned potential PET-OMat-S 1.0, which only proposes structures (109 atoms): 209 s on 8 vCPUs (Intel Xeon).", "the choice of the next runs, with any further paths from the learned potential PET-MAD-S 1.6, 4 runs: 2 s each on 4 vCPUs (AMD EPYC, Intel Xeon).", "a r²SCAN single point in VASP, to screen a proposed structure, 23 runs (107 to 109 atoms): 530 to 2,043 s each on 16 vCPUs (AMD EPYC, Intel Xeon).", "a r²SCAN relaxation in VASP, with the guest's force constants, 5 runs (108 to 109 atoms): 1,138 to 2,799 s each on 32 vCPUs (AMD EPYC).", "a r²SCAN search for a saddle in VASP, with the guest's force constants and a descent to its ends, 2 runs (109 atoms): 7,455 to 8,744 s each on 32 vCPUs (AMD EPYC, Intel Xeon).", "PBEsol single points in VASP, with and without spin, 4 runs (108 to 109 atoms): 1,469 to 3,059 s each on 16 vCPUs (AMD EPYC, Intel Xeon).", "a search for single sites' forms with the learned potential PET-MAD-S 1.6, which only proposes structures, 2 runs (107 atoms): 235 to 257 s each on 4 vCPUs (Intel Xeon).", "a search for single sites' forms with the learned potential PET-OMat-S 1.0, which only proposes structures, 2 runs (107 atoms): 133 to 168 s each on 4 vCPUs (AMD EPYC, Intel Xeon).", "a r²SCAN relaxation in VASP, 2 runs (107 atoms): 927 to 1,092 s each on 32 vCPUs (AMD EPYC).", "a search for the guest's forms at a vacancy with the learned potential PET-MAD-S 1.6, which only proposes structures, 4 runs (108 atoms): 315 to 782 s each on 8 vCPUs (AMD EPYC).", "a search for the guest's forms at a vacancy with the learned potential PET-OMat-S 1.0, which only proposes structures, 2 runs (108 atoms): 164 to 175 s each on 8 vCPUs (AMD EPYC, Intel Xeon)."]}